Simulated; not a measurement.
{"material": "amorphous Si₈₄Al₁₆ oxide", "family": "silicate, aluminate and oxynitride glasses", "design": {"Al": 16, "Mg": 0, "Sr": 0, "La": 0, "Y": 0, "Sc": 0, "Ta": 0, "Ti": 0, "nitrogen": 0}, "nominal_atomic_percent": {"Si": 28.77, "Al": 5.48, "O": 65.75}, "method": "One small cell of this glass, which a learned potential quenched from the melt. r²SCAN in the DFT code relaxed the atoms without spin, in a cell whose volume the potential had set, and HSE06 was run on the result. A gap lies between a cell's highest filled and lowest empty levels at Γ, so tail and defect states count. The formation energy is from the elements' crystals and O₂ and N₂ molecules, with no correction. The quench is many orders of magnitude faster than any real melt's, and the glass has no hydrogen or pores, so a deposited film may be denser or lighter. This composition may crystallise or unmix when it is really melted.", "check_against_measurements": "None of these values has been checked against measurements.", "atoms_in_the_cell": {"Al": 4, "O": 52, "Si": 23}, "shows_crystalline_order": false, "formation_energy_ev_per_atom": -2.917, "r2scan_gap_ev": 4.747, "hse06_gap_ev": 5.861, "relaxation": {"converged": true, "steps": 7, "energy_change_ev": -0.091, "largest_force_left_ev_per_angstrom": 0.008}, "structure_from_the_learned_potential": {"cubic_cell_side_angstrom": 10.596, "positions_angstrom": {"Al": [[6.548, 10.082, 4.456], [6.946, 8.149, 7.447], [10.306, 5.371, 3.953], [3.392, 0.21, 0.279]], "O": [[9.172, 4.783, 2.737], [6.412, 7.003, 2.398], [1.558, 7.078, 9.208], [8.613, 3.113, 9.312], [0.46, 10.369, 5.474], [0.183, 9.529, 2.839], [6.787, 9.429, 6.153], [0.696, 7.526, 0.961], [0.056, 2.705, 2.056], [1.883, 9.08, 7.405], [6.815, 8.911, 0.562], [0.942, 4.05, 4.088], [7.605, 1.224, 7.864], [0.37, 7.004, 6.902], [2.122, 5.257, 0.465], [3.989, 7.729, 2.917], [0.286, 6.927, 3.447], [4.313, 5.237, 8.845], [0.465, 0.631, 8.016], [2.689, 3.323, 2.2], [4.058, 3.367, 10.585], [7.314, 0.816, 10.407], [5.5, 7.315, 7.698], [7.85, 3.292, 6.536], [2.024, 0.905, 10.152], [4.88, 10.537, 10.106], [9.664, 4.883, 7.789], [9.344, 5.644, 5.363], [5.129, 5.06, 6.44], [2.432, 9.468, 4.115], [6.129, 3.3, 8.745], [3.657, 2.761, 8.05], [10.326, 5.329, 10.219], [2.572, 0.93, 6.5], [4.686, 5.414, 3.997], [6.732, 9.644, 8.514], [6.331, 3.507, 4.49], [1.494, 1.308, 3.575], [9.949, 1.106, 10.349], [4.924, 10.042, 3.964], [3.383, 10.06, 1.78], [7.414, 9.407, 3.165], [7.057, 1.025, 5.33], [0.613, 3.026, 9.152], [8.367, 7.204, 7.352], [4.436, 5.422, 1.531], [8.693, 2.493, 3.955], [4.042, 2.931, 5.45], [8.253, 2.662, 1.308], [3.015, 6.693, 7.056], [8.916, 7.881, 1.815], [5.103, 0.874, 6.998]], "Si": [[4.548, 3.657, 9.06], [4.912, 6.413, 2.72], [9.176, 3.212, 2.543], [7.368, 8.294, 2.005], [1.708, 7.476, 7.635], [0.684, 1.393, 9.431], [4.478, 6.123, 7.489], [1.031, 6.322, 10.543], [6.59, 0.25, 7.048], [8.541, 1.81, 10.59], [9.54, 6.223, 6.823], [6.412, 10.084, 10.11], [1.346, 10.516, 6.843], [1.348, 2.869, 3.056], [3.305, 4.347, 1.08], [10.065, 4.158, 9.137], [7.479, 2.819, 8.035], [1.09, 10.352, 3.948], [4.995, 4.238, 5.063], [10.469, 7.974, 2.321], [7.532, 2.603, 5.06], [3.732, 9.331, 3.173], [3.838, 1.878, 6.703]]}}, "structure_relaxed_by_dft": {"cubic_cell_side_angstrom": 10.596, "positions_angstrom": {"Al": [[6.554, 10.101, 4.457], [6.946, 8.131, 7.444], [10.313, 5.373, 3.944], [3.403, 0.241, 0.326]], "O": [[9.189, 4.789, 2.713], [6.401, 7.007, 2.418], [1.534, 7.045, 9.199], [8.623, 3.091, 9.298], [0.473, 10.37, 5.479], [0.164, 9.542, 2.839], [6.825, 9.441, 6.166], [0.686, 7.532, 0.971], [0.055, 2.68, 2.041], [1.872, 9.073, 7.428], [6.768, 8.917, 0.577], [0.936, 4.041, 4.052], [7.633, 1.206, 7.859], [0.359, 7.01, 6.876], [2.102, 5.255, 0.478], [3.978, 7.727, 2.907], [0.251, 6.952, 3.466], [4.316, 5.253, 8.842], [0.528, 0.649, 8.014], [2.689, 3.3, 2.178], [4.046, 3.378, 10.56], [7.343, 0.796, 10.428], [5.476, 7.331, 7.672], [7.824, 3.289, 6.528], [2.043, 0.943, 10.186], [4.885, 0.007, 10.122], [9.684, 4.883, 7.789], [9.338, 5.613, 5.359], [5.108, 5.044, 6.448], [2.413, 9.44, 4.126], [6.129, 3.299, 8.728], [3.667, 2.767, 8.029], [10.304, 5.324, 10.243], [2.617, 0.898, 6.478], [4.666, 5.419, 4.005], [6.698, 9.64, 8.524], [6.356, 3.562, 4.474], [1.497, 1.301, 3.581], [9.965, 1.086, 10.328], [4.913, 10.006, 4.035], [3.41, 10.081, 1.816], [7.403, 9.417, 3.161], [7.03, 1.055, 5.311], [0.618, 3.038, 9.177], [8.356, 7.18, 7.344], [4.425, 5.418, 1.533], [8.693, 2.506, 3.935], [4.088, 2.9, 5.43], [8.265, 2.675, 1.289], [3.0, 6.688, 7.055], [8.898, 7.875, 1.799], [5.126, 0.869, 7.038]], "Si": [[4.545, 3.672, 9.04], [4.901, 6.414, 2.723], [9.193, 3.226, 2.524], [7.357, 8.293, 2.015], [1.693, 7.464, 7.634], [0.708, 1.407, 9.433], [4.464, 6.13, 7.475], [1.008, 6.324, 10.554], [6.597, 0.223, 7.09], [8.561, 1.802, 10.588], [9.539, 6.216, 6.802], [6.403, 10.094, 10.127], [1.375, 10.506, 6.831], [1.341, 2.853, 3.042], [3.294, 4.348, 1.077], [10.07, 4.175, 9.144], [7.482, 2.805, 8.021], [1.088, 10.343, 3.943], [5.002, 4.239, 5.055], [10.447, 7.982, 2.329], [7.528, 2.618, 5.038], [3.731, 9.316, 3.206], [3.87, 1.868, 6.689]]}}, "run_times": ["a learned potential's quench at 7 K/ps in LAMMPS, 4 melts to a run, 4 runs (400 atoms): 4,204 to 4,544 s each on 4 vCPUs (AMD EPYC).", "a learned potential's quench of 6 small cells in LAMMPS (79 atoms): 260 s on 4 vCPUs (AMD EPYC).", "r²SCAN relaxation, 6 runs (79 to 81 atoms): 21 to 45 s each on 16 vCPUs (Intel Xeon).", "r²SCAN single point, 6 runs (79 to 81 atoms): 7 to 22 s each on 16 vCPUs (Intel Xeon).", "HSE06 single point, 6 runs (79 to 81 atoms): 17 to 43 s each on 16 vCPUs (Intel Xeon)."]}